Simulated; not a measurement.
{"property": "how strain changes a point defect's energies", "host": "germanium", "formula": "Ge", "defect": "an interstitial Co", "symbol": "Co_i", "method": "Plane-wave PAW DFT, in a supercell of 256 sites with one k-point away from Γ, Gaussian smearing of 0.01 eV and no symmetry, at 0 K and without vibrations, dispersion or spin–orbit coupling. Each charge starts from its own lowest site, structure and spin, which a search of many sites, rebonded shapes and random moves had found in r²SCAN and HSE06, without strain. HSE06 relaxed the atoms to 0.005 eV/Å without strain, and to 0.01 at each strain of the series. DD-r²SCAN and r²SCAN each moved the atoms again, without strain. Each method has its own lattice and elastic constants, and its cutoff's middle is 390 eV in HSE06, 570 eV in DD-r²SCAN and 570 eV in r²SCAN. DD-r²SCAN is a dielectric-dependent global hybrid on r²SCAN, whose 5.8% of exact exchange is the inverse of r²SCAN's optical permittivity. Each relaxed cell was searched for lower electronic states, with an open shell's net spin held. A strained one starts from the unstrained structure and magnetic order, so another form may come lower under strain. Dipoles come from the stress less the perfect supercell's, averaged over the defect's own symmetry. Charged formation energies have Kumagai and Oba's correction, with r²SCAN's static permittivity and its slope in the strain. Their dipoles take the band edge's own slope, in place of the program's estimated offset.", "known_error": "Against measurements, and as a share of their mean size, HSE06 missed the volumes of 12 dopants in Si, Ge, GaAs and diamond by 20% on average, the pressure shifts of 16 levels in Si, Ge, GaAs and InP by 19%, and the traceless dipoles of 6 defects in Si and diamond by 26%, with every clear sign right. Most of those levels' shifts are largely the band's own. No other host was checked, and so no oxide or nitride.", "definitions": "Strain and stress are positive in tension. The conventional cell's a lies along x and its b in the plane of x and y, and tensors are listed as xx, yy, zz, yz, xz and xy. The elastic dipole is minus the formation energy's slope in the strain, with the atoms' chemical potentials fixed. The relaxation volume is that energy's slope in the pressure, where 1 Å³ is 6.24 meV/GPa. It's the crystal's change of volume at a fixed number of sites. An atom's listed neighbours are only its nearest, and may leave out bonds that are over about a tenth longer. A charged defect's values depend on where its electrons go, and have the Fermi level tied to the valence band's top unless they name the conduction band. Where a strain splits either edge, dipoles and slopes take its mean, while the series takes the highest valence state and the lowest conduction one. Germanium's gap and conduction edge are taken at L, as in the real crystal, though a method can put Γ lower. Under biaxial strain the crystal is a film on the named plane with a free face, and under uniaxial stress a bar along the named direction with free sides, both by linear elasticity.", "notes": ["In this host relaxation volumes, and the slopes that follow from them, depend on the supercell's size. In r²SCAN a larger supercell changed 9 of 13 tested states' relaxation volumes in this host by 12 to 36%."], "host_crystal": {"space_group": "Fd-3m", "a_b_c_Å": {"HSE06": [5.686, 5.686, 5.686], "DD-r²SCAN": [5.667, 5.667, 5.667], "r²SCAN": [5.676, 5.676, 5.676]}, "volume_per_atom_Å3": {"HSE06": 22.98, "DD-r²SCAN": 22.75, "r²SCAN": 22.86}, "bulk_modulus_GPa": {"HSE06": 72, "DD-r²SCAN": 74, "r²SCAN": 72}, "elastic_constants_in_HSE06_GPa": {"C11": 128, "C12": 44, "C44": 68}, "band_gap_eV": {"HSE06": 0.74, "DD-r²SCAN": 0.67, "r²SCAN": 0.43}, "gap_under_pressure_meV_per_GPa": {"HSE06": 50.6, "DD-r²SCAN": 48.4, "r²SCAN": 46.5}, "dipole_to_add_per_unit_charge_for_the_conduction_band_in_HSE06_eV": [3.7, 3.7, 3.7, 0.0, 0.0, 0.0]}, "states": [{"charge": 1, "net_spin_μB": 2, "structure_in_HSE06": {"point_group_within_0.04_Å": "-43m", "in_words": "One Co lies between the sites, with 4 Ge at 2.54 Å and 6 Ge at 2.87 Å. The largest moments, in μB, are 1.85 on Co.", "nearest_atoms_Å": ["Co 0.00 0.00 0.00", "Ge -1.47 -1.47 -1.47", "Ge 1.47 1.47 -1.47", "Ge 1.47 -1.47 1.47", "Ge -1.47 1.47 1.47", "Ge -2.87 0.00 0.00", "Ge 0.00 2.87 0.00", "Ge 0.00 0.00 2.87", "Ge 0.00 0.00 -2.87", "Ge 0.00 -2.87 0.00", "Ge 2.87 0.00 0.00"]}, "Bader_charges_and_volumes_in_HSE06": "Co +0.36 e and 13.7 Å³", "elastic_dipole_eV": {"HSE06": [3.7, 3.7, 3.7, 0.0, 0.0, 0.0], "DD-r²SCAN": [3.6, 3.6, 3.6, 0.0, 0.0, 0.0], "r²SCAN": [3.4, 3.4, 3.4, 0.0, 0.0, 0.0]}, "relaxation_volume_Å3": {"HSE06": 8.1, "DD-r²SCAN": 7.8, "r²SCAN": 7.6}, "relaxation_volume_with_the_Fermi_level_at_the_conduction_band_Å3": {"HSE06": 16.2, "DD-r²SCAN": 15.5, "r²SCAN": 15.0}, "slopes_of_the_formation_energy": {"meV_per_%_of_biaxial_strain": {"(0 0 1)": {"HSE06": -48, "DD-r²SCAN": -47, "r²SCAN": -44}}, "meV_per_%_of_strain_under_uniaxial_stress": {"[1 1 0]": {"HSE06": -23, "DD-r²SCAN": -23, "r²SCAN": -22}}}}], "agreement_of_the_methods": "Each of the defect's volumes and slopes has 3 methods. Of the 4 that aren't close to zero, they agree on every sign, and their range is a median 7% of the largest size.", "series_in_HSE06": {"hydrostatic_pressure": {"volume_change_%": [-1.5, 0.0, 1.5], "pressure_GPa": [1.13, 0.0, -1.04], "band_gap_eV": [0.796, 0.74, 0.686], "charge_+1": {"change_in_formation_energy_meV": [56, 0, -52], "the_same_at_the_conduction_band_meV": [111, 0, -107], "mean_distance_from_Co_to_its_4_nearest_Ge_Å": [2.529, 2.538, 2.547]}}, "biaxial_strain_on_(0 0 1)": {"strain_%": [-2.0, -1.0, 0.0, 1.0, 2.0], "stress_GPa": [-3.05, -1.47, 0.0, 1.36, 2.62], "volume_change_per_unit_strain": 1.3, "band_gap_eV": [0.715, 0.735, 0.74, 0.598, 0.45], "rise_of_the_valence_top_beyond_its_mean_slope_meV": [101, 48, 0, 91, 179], "what_spin–orbit_coupling_would_add_to_that_rise_meV": [1, 0, 0, -35, -54], "charge_+1": {"change_in_formation_energy_meV": [197, 96, 0, 44, 86], "the_same_at_the_conduction_band_meV": [172, 90, 0, -98, -205], "mean_distance_from_Co_to_its_4_nearest_Ge_Å": [2.522, 2.53, 2.538, 2.546, 2.554]}}, "uniaxial_stress_along_[1 1 0]": {"strain_%": [-1.0, 0.0, 1.0], "stress_GPa": [-1.42, 0.0, 1.35], "volume_change_per_unit_strain": 0.64, "band_gap_eV": [0.639, 0.74, 0.616], "rise_of_the_valence_top_beyond_its_mean_slope_meV": [68, 0, 44], "what_spin–orbit_coupling_would_add_to_that_rise_meV": [-27, 0, -12], "charge_+1": {"change_in_formation_energy_meV": [91, 0, 21], "the_same_at_the_conduction_band_meV": [-10, 0, -104], "mean_distance_from_Co_to_its_4_nearest_Ge_Å": [2.534, 2.538, 2.542]}}}, "run_times": ["HSE06 relaxation and search for lower states of the perfect supercell, in the DFT code (256 atoms): 84 s on one H200.", "HSE06 relaxation and search for lower states, in the DFT code (257 atoms): 111 s on one H200.", "HSE06 relaxations and searches for lower states under strain of the perfect supercell, in the DFT code, 3 runs (256 atoms): 146 to 266 s each on one H200.", "HSE06 relaxations and searches for lower states under strain, in the DFT code (257 atoms): 725 s on one H200.", "DD-r²SCAN relaxation and search for lower states of the perfect supercell, in the DFT code (256 atoms): 132 s on one H200.", "DD-r²SCAN relaxation and search for lower states, in the DFT code (257 atoms): 165 s on one H200.", "r²SCAN relaxation and search for lower states of the perfect supercell, in the DFT code (256 atoms): 295 s on 32 vCPUs (AMD EPYC).", "r²SCAN relaxation and search for lower states, in the DFT code (257 atoms): 1,470 s on 32 vCPUs (Intel Xeon)."]}